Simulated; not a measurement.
{"property": "how strain changes a point defect's energies", "host": "bixbyite In2O3", "formula": "In2O3", "defect": "Mo on a site of In paired with N on a site of O", "symbol": "Mo_In–N_O", "method": "Plane-wave PAW DFT, in a supercell of 160 sites with one k-point away from Γ, Gaussian smearing of 0.01 eV and no symmetry, at 0 K and without vibrations, dispersion or spin–orbit coupling. Each charge starts from its own lowest site, structure and spin, which a search of many sites, rebonded shapes and random moves had found in r²SCAN and HSE06, without strain and with an older build. HSE06 relaxed the atoms to 0.005 eV/Å without strain, and to 0.01 at each strain of the series. DD-r²SCAN and r²SCAN each moved the atoms again, without strain. Each method has its own lattice and elastic constants, and its cutoff's middle is 510 eV in HSE06, 570 eV in DD-r²SCAN and 570 eV in r²SCAN. DD-r²SCAN is a dielectric-dependent global hybrid on r²SCAN, whose 23.2% of exact exchange is the inverse of r²SCAN's optical permittivity. Each relaxed cell was searched for lower electronic states, with an open shell's net spin held. A strained one starts from the unstrained structure and magnetic order, so another form may come lower under strain. Dipoles come from the stress less the perfect supercell's, averaged over the defect's own symmetry. Charged formation energies have Kumagai and Oba's correction, with r²SCAN's static permittivity and its slope in the strain. Their dipoles take the band edge's own slope, in place of the program's estimated offset.", "known_error": "Against measurements, and as a share of their mean size, HSE06 missed the volumes of 12 dopants in Si, Ge, GaAs and diamond by 20% on average, the pressure shifts of 16 levels in Si, Ge, GaAs and InP by 19%, and the traceless dipoles of 6 defects in Si and diamond by 26%, with every clear sign right. Most of those levels' shifts are largely the band's own. No other host was checked, and so no oxide or nitride.", "definitions": "Strain and stress are positive in tension. The conventional cell's a lies along x and its b in the plane of x and y, and tensors are listed as xx, yy, zz, yz, xz and xy. The elastic dipole is minus the formation energy's slope in the strain, with the atoms' chemical potentials fixed. The relaxation volume is that energy's slope in the pressure, where 1 Å³ is 6.24 meV/GPa. It's the crystal's change of volume at a fixed number of sites. An atom's listed neighbours are only its nearest, and may leave out bonds that are over about a tenth longer. A charged defect's values depend on where its electrons go, and have the Fermi level tied to the valence band's top unless they name the conduction band. Where a strain splits either edge, dipoles and slopes take its mean, while the series takes the highest valence state and the lowest conduction one. Under biaxial strain the crystal is a film on the named plane with a free face, and under uniaxial stress a bar along the named direction with free sides, both by linear elasticity. Slopes are for the printed orientation under each equivalent plane or direction. The series takes at each sign the one that lowers the energy most, as if the defect could turn. Each charge is oriented and turned by itself, so the difference of two charges' printed slopes needn't be a level's. The values hold only for the printed form and its copies under the host's symmetry. Any form on an unlike site or along an unlike bond wasn't strained, though it can lie close in energy and have slopes of the other sign.", "notes": ["By the search it can also take the charge +4 and +7, at which it wasn't strained.", "All the methods share a supercell and k-point that needn't have the host's symmetry. Where an unpaired electron has nearly equal orbitals to choose from, that can pick one or turn the dipole."], "host_crystal": {"space_group": "Ia-3", "a_b_c_Å": {"HSE06": [10.139, 10.139, 10.139], "DD-r²SCAN": [10.079, 10.079, 10.079], "r²SCAN": [10.157, 10.157, 10.157]}, "volume_per_atom_Å3": {"HSE06": 13.03, "DD-r²SCAN": 12.8, "r²SCAN": 13.1}, "bulk_modulus_GPa": {"HSE06": 171, "DD-r²SCAN": 186, "r²SCAN": 169}, "elastic_constants_in_HSE06_GPa": {"C11": 260, "C12": 127, "C44": 67}, "band_gap_eV": {"HSE06": 2.64, "DD-r²SCAN": 3.67, "r²SCAN": 1.67}, "gap_under_pressure_meV_per_GPa": {"HSE06": 37.1, "DD-r²SCAN": 35.6, "r²SCAN": 33.7}, "dipole_to_add_per_unit_charge_for_the_conduction_band_in_HSE06_eV": [6.3, 6.3, 6.3, 0.0, 0.0, 0.0]}, "states": [{"charge": 2, "net_spin_μB": 0, "structure_in_HSE06": {"point_group_within_0.1_Å": "1", "in_words": "One N has 1 Mo at 1.73 Å, and lies 0.27 Å from a site of O, which in the perfect crystal has 4 neighbours at a mean 2.18 Å. One Mo has 1 N at 1.73 Å, 3 O at 1.88 to 1.90 Å and 2 O at 2.23 to 2.36 Å, and lies 0.17 Å from a site of In, which in the perfect crystal has 6 neighbours at a mean 2.19 Å. The host's other largest moves are O by 0.39 Å and O by 0.38 Å.", "nearest_atoms_Å": ["N -0.40 -0.64 -0.43", "Mo 0.40 0.64 0.43", "O 1.58 1.33 -0.86", "O -0.74 1.32 1.79", "O 1.36 -0.59 1.52", "O -0.95 2.00 -0.71", "O 1.86 2.01 1.67"]}, "Bader_charges_and_volumes_in_HSE06": "N -1.24 e and 14.0 Å³; Mo +2.70 e and 9.5 Å³; the perfect host's In +1.97 e and 12.1 Å³; the perfect host's O -1.32 e and 13.6 Å³", "elastic_dipole_eV": {"HSE06": [-1.1, -2.6, -1.2, -0.4, 2.1, -0.3], "DD-r²SCAN": [-1.2, -2.7, -1.2, -0.4, 2.1, -0.3], "r²SCAN": [-0.9, -2.2, -0.8, -0.4, 2.0, -0.3]}, "relaxation_volume_Å3": {"HSE06": -1.5, "DD-r²SCAN": -1.5, "r²SCAN": -1.2}, "relaxation_volume_with_the_Fermi_level_at_the_conduction_band_Å3": {"HSE06": 10.4, "DD-r²SCAN": 9.9, "r²SCAN": 9.6}, "slopes_of_the_formation_energy": {"meV_per_%_of_biaxial_strain": {"(0 0 1)": {"HSE06": 25, "DD-r²SCAN": 26, "r²SCAN": 23}, "(0 1 0)": {"HSE06": -2, "DD-r²SCAN": -3, "r²SCAN": -4}, "(1 0 0)": {"HSE06": 27, "DD-r²SCAN": 27, "r²SCAN": 21}}, "meV_per_%_of_strain_under_uniaxial_stress": {"[1 1 0]": {"HSE06": 13, "DD-r²SCAN": 13, "r²SCAN": 11}, "[1 -1 0], [0 1 -1]": {"HSE06": 4, "DD-r²SCAN": 4, "r²SCAN": 3}, "[1 0 -1]": {"HSE06": 28, "DD-r²SCAN": 26, "r²SCAN": 26}, "[1 0 1]": {"HSE06": -29, "DD-r²SCAN": -28, "r²SCAN": -28}, "[0 1 1]": {"HSE06": 14, "DD-r²SCAN": 15, "r²SCAN": 12}}}}, {"charge": 1, "net_spin_μB": 1, "structure_in_HSE06": {"point_group_within_0.04_Å": "1", "in_words": "One N has 1 Mo at 1.76 Å and 1 In at 2.25 Å, and lies 0.38 Å from a site of O, which in the perfect crystal has 4 neighbours at a mean 2.18 Å. One Mo has 1 N at 1.76 Å and 5 O at 1.99 to 2.21 Å, and lies on a site of In, which in the perfect crystal has 6 neighbours at a mean 2.19 Å. The largest moments, in μB, are 0.87 on Mo.", "nearest_atoms_Å": ["Mo -0.55 -0.26 0.64", "N 0.55 0.26 -0.64", "O 0.28 -1.66 1.78", "O -1.57 -1.69 -0.30", "O -1.86 0.43 2.17", "O -2.02 0.96 -0.42", "O 0.76 0.98 1.92", "In 2.27 -0.62 -1.79"]}, "Bader_charges_and_volumes_in_HSE06": "N -1.32 e and 14.2 Å³; Mo +2.44 e and 10.6 Å³", "elastic_dipole_eV": {"HSE06": [-3.4, -5.1, -3.8, 0.6, 0.6, 0.1], "DD-r²SCAN": [-3.1, -5.0, -3.4, 0.6, 0.5, 0.2], "r²SCAN": [-3.0, -4.6, -3.2, 0.5, 0.7, 0.2]}, "relaxation_volume_Å3": {"HSE06": -3.8, "DD-r²SCAN": -3.3, "r²SCAN": -3.4}, "relaxation_volume_with_the_Fermi_level_at_the_conduction_band_Å3": {"HSE06": 2.1, "DD-r²SCAN": 2.4, "r²SCAN": 2.0}, "slopes_of_the_formation_energy": {"meV_per_%_of_biaxial_strain": {"(0 0 1)": {"HSE06": 48, "DD-r²SCAN": 46, "r²SCAN": 44}, "(0 1 0)": {"HSE06": 22, "DD-r²SCAN": 15, "r²SCAN": 16}, "(1 0 0)": {"HSE06": 55, "DD-r²SCAN": 53, "r²SCAN": 48}}, "meV_per_%_of_strain_under_uniaxial_stress": {"[1 1 0]": {"HSE06": 14, "DD-r²SCAN": 14, "r²SCAN": 13}, "[1 -1 0]": {"HSE06": 18, "DD-r²SCAN": 18, "r²SCAN": 18}, "[1 0 -1]": {"HSE06": 15, "DD-r²SCAN": 12, "r²SCAN": 15}, "[1 0 1]": {"HSE06": -1, "DD-r²SCAN": -2, "r²SCAN": -4}, "[0 1 -1]": {"HSE06": 26, "DD-r²SCAN": 26, "r²SCAN": 23}, "[0 1 1]": {"HSE06": 11, "DD-r²SCAN": 11, "r²SCAN": 10}}}}], "levels": [{"transition": "(+2/+1)", "notes": ["These charges' lowest forms are different centres, on unlike sites, along unlike axes or with their parts exchanged. So this level and its shifts hold only if the defect can move from one to the other.", "In r²SCAN it lies outside the gap."], "above_the_valence_band_eV": {"HSE06": 2.25, "DD-r²SCAN": 2.55, "r²SCAN": 1.67}, "growth_of_its_distance_from_the_valence_band_meV_per_GPa": {"HSE06": -14, "DD-r²SCAN": -12, "r²SCAN": -14}, "growth_of_its_distance_from_the_conduction_band_meV_per_GPa": {"HSE06": 51, "DD-r²SCAN": 47, "r²SCAN": 47}}], "agreement_of_the_methods": "Each of the defect's volumes and slopes has 3 methods. Of the 20 that aren't close to zero, they agree on every sign, and their range is a median 13% of the largest size. They agree on the order of the charges' volumes.", "series_in_HSE06": {"hydrostatic_pressure": {"volume_change_%": [-1.5, 0.0, 1.5], "pressure_GPa": [2.66, 0.0, -2.47], "band_gap_eV": [2.734, 2.637, 2.543], "charge_+2": {"change_in_formation_energy_meV": [-26, 0, 21], "the_same_at_the_conduction_band_meV": [167, 0, -168], "mean_distance_from_N_to_its_1_nearest_Mo_Å": [1.728, 1.728, 1.729], "mean_distance_from_Mo_to_its_1_nearest_N_Å": [1.728, 1.728, 1.729]}, "charge_+1": {"change_in_formation_energy_meV": [-62, 0, 59], "the_same_at_the_conduction_band_meV": [35, 0, -35], "mean_distance_from_N_to_its_1_nearest_Mo_Å": [1.757, 1.756, 1.753], "mean_distance_from_Mo_to_its_1_nearest_N_Å": [1.757, 1.756, 1.753]}, "(+2/+1)_between_different_centres_above_the_valence_band_eV": [2.215, 2.251, 2.289]}, "biaxial_strain_on_(0 0 1)_unless_another_is_named": {"strain_%": [-2.0, -1.0, 0.0, 1.0, 2.0], "stress_GPa": [-5.54, -2.7, 0.0, 2.56, 4.99], "volume_change_per_unit_strain": 1.02, "band_gap_eV": [2.72, 2.685, 2.637, 2.558, 2.467], "rise_of_the_valence_top_beyond_its_mean_slope_meV": [38, 15, 0, 13, 33], "charge_+2": {"plane": ["(1 0 0)", "(1 0 0)", null, "(0 1 0)", "(0 1 0)"], "change_in_formation_energy_meV": [4, -1, 0, 16, 32], "the_same_at_the_conduction_band_meV": [169, 94, 0, -143, -309], "mean_distance_from_N_to_its_1_nearest_Mo_Å": [1.725, 1.727, 1.728, 1.727, 1.727], "mean_distance_from_Mo_to_its_1_nearest_N_Å": [1.725, 1.727, 1.728, 1.727, 1.727]}, "charge_+1": {"plane": ["(1 0 0)", "(1 0 0)", null, "(0 1 0)", "(0 1 0)"], "change_in_formation_energy_meV": [-77, -41, 0, 32, 64], "the_same_at_the_conduction_band_meV": [6, 7, 0, -48, -107], "mean_distance_from_N_to_its_1_nearest_Mo_Å": [1.756, 1.756, 1.756, 1.751, 1.745], "mean_distance_from_Mo_to_its_1_nearest_N_Å": [1.756, 1.756, 1.756, 1.751, 1.745]}, "(+2/+1)_between_different_centres_above_the_valence_band_eV": [2.17, 2.211, 2.251, 2.266, 2.283]}, "uniaxial_stress_along_[1 1 0]_unless_another_is_named": {"strain_%": [-1.0, 0.0, 1.0], "stress_GPa": [-1.81, 0.0, 1.74], "volume_change_per_unit_strain": 0.35, "band_gap_eV": [2.654, 2.637, 2.612], "rise_of_the_valence_top_beyond_its_mean_slope_meV": [5, 0, 3], "charge_+2": {"direction": ["[1 0 -1]", null, "[1 0 1]"], "change_in_formation_energy_meV": [-19, 0, -26], "the_same_at_the_conduction_band_meV": [14, 0, -77], "mean_distance_from_N_to_its_1_nearest_Mo_Å": [1.728, 1.728, 1.727], "mean_distance_from_Mo_to_its_1_nearest_N_Å": [1.728, 1.728, 1.727]}, "charge_+1": {"direction": ["[0 1 -1]", null, "[1 0 1]"], "change_in_formation_energy_meV": [-20, 0, 2], "the_same_at_the_conduction_band_meV": [-4, 0, -24], "mean_distance_from_N_to_its_1_nearest_Mo_Å": [1.755, 1.756, 1.755], "mean_distance_from_Mo_to_its_1_nearest_N_Å": [1.755, 1.756, 1.755]}, "(+2/+1)_between_different_centres_above_the_valence_band_eV": [2.25, 2.251, 2.279]}}, "run_times": ["HSE06 relaxation and search for lower states of the perfect supercell, in the DFT code (160 atoms): 33 s on one H200.", "HSE06 relaxation and search for lower states, in the DFT code, 2 runs (160 atoms): 35 to 50 s each on one H100.", "HSE06 relaxations and searches for lower states under strain of the perfect supercell, in the DFT code (160 atoms): 53 s on one H100.", "HSE06 relaxations and searches for lower states under strain of the perfect supercell, in the DFT code, 5 runs (160 atoms): 51 to 111 s each on one H200.", "HSE06 relaxations and searches for lower states under strain, in the DFT code, 2 runs (160 atoms): 233 to 331 s each on one H100.", "DD-r²SCAN relaxation and search for lower states of the perfect supercell, in the DFT code (160 atoms): 50 s on one H100.", "DD-r²SCAN relaxation and search for lower states, in the DFT code, 2 runs (160 atoms): 66 to 71 s each on one H100.", "r²SCAN relaxation and search for lower states of the perfect supercell, in the DFT code (160 atoms): 91 s on 16 vCPUs (AMD EPYC).", "r²SCAN relaxation and search for lower states, in the DFT code, 2 runs (160 atoms): 323 to 358 s each on 16 vCPUs (AMD EPYC 9755, Intel Xeon 6975P-C)."]}